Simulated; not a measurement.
{"material": "amorphous Ge₂₂Si₅Se₇₃", "family": "chalcogenide glasses", "design": {"Ge": 22, "As": 0, "Sb": 0, "Si": 5, "Ga": 0, "chalcogens": {"Se": 100}}, "nominal_atomic_percent": {"Ge": 22, "Si": 5, "Se": 73.0}, "method": "One small cell of this glass, which a learned potential quenched from the melt. r²SCAN-D3 in the DFT code relaxed the atoms without spin, in a cell whose volume the potential had set, and HSE06 was run on the result. A gap lies between a cell's highest filled and lowest empty levels at Γ. The gap without tail states leaves about four orbitals per hundred atoms out of each band. The formation energy is from the elements' crystals, with no correction. The quench is many orders of magnitude faster than any real melt's, and the glass has no hydrogen or pores, so a deposited film may be denser or lighter. This composition may crystallise or unmix when it is really melted. In tests r²SCAN-D3 lowered the potential's resting cells by 20 to 75 meV/atom, so the potential's structures are approximate.", "check_against_measurements": "None of these values has been checked against measurements.", "atoms_in_the_cell": {"Ge": 18, "Se": 59, "Si": 4}, "shows_crystalline_order": false, "formation_energy_ev_per_atom": -0.147, "r2scan_gap_ev": 0.454, "r2scan_gap_without_tail_states_ev": 1.424, "hse06_gap_ev": 0.708, "hse06_gap_without_tail_states_ev": 1.923, "relaxation": {"converged": true, "steps": 28, "energy_change_ev": -2.195, "largest_force_left_ev_per_angstrom": 0.026}, "structure_from_the_learned_potential": {"cubic_cell_side_angstrom": 13.919, "positions_angstrom": {"Ge": [[1.466, 7.557, 13.391], [12.782, 9.909, 0.477], [1.593, 13.614, 9.847], [9.975, 12.056, 6.534], [10.345, 8.61, 8.054], [9.604, 0.013, 12.302], [9.01, 6.275, 5.709], [7.472, 6.279, 9.05], [4.363, 6.152, 3.195], [5.308, 4.127, 10.607], [2.925, 13.201, 6.286], [13.463, 3.532, 5.318], [9.369, 10.819, 0.171], [12.312, 4.735, 12.983], [1.516, 12.352, 13.325], [10.68, 1.298, 4.919], [12.467, 1.686, 11.171], [7.174, 9.466, 6.415]], "Se": [[0.176, 8.111, 1.346], [5.169, 5.782, 8.895], [8.788, 4.887, 7.641], [10.83, 9.713, 1.807], [8.494, 10.89, 5.058], [5.423, 1.76, 13.424], [13.844, 11.955, 1.139], [11.031, 13.878, 10.415], [0.038, 3.352, 0.036], [5.532, 3.164, 3.993], [10.652, 5.332, 0.691], [4.375, 11.787, 3.129], [11.491, 3.838, 10.93], [5.201, 12.652, 6.811], [8.758, 13.881, 7.508], [0.803, 4.716, 6.969], [12.707, 1.371, 13.528], [8.258, 5.894, 11.294], [0.017, 9.117, 9.042], [8.938, 2.214, 12.897], [3.121, 3.322, 11.063], [10.888, 7.709, 5.915], [7.309, 11.133, 1.558], [2.589, 1.634, 6.154], [3.912, 13.621, 10.508], [5.389, 13.903, 2.984], [6.952, 7.424, 5.223], [0.469, 1.802, 9.722], [3.267, 10.775, 13.696], [4.953, 10.302, 6.842], [0.89, 1.725, 4.494], [6.304, 5.253, 12.452], [2.737, 7.807, 6.983], [1.05, 6.722, 5.765], [6.682, 2.334, 9.845], [2.562, 9.214, 12.072], [7.518, 13.379, 2.06], [12.904, 5.176, 3.656], [10.555, 12.98, 0.282], [1.94, 7.739, 9.208], [5.802, 4.456, 2.071], [11.962, 9.913, 12.095], [7.491, 13.102, 11.639], [11.631, 13.038, 5.105], [2.268, 5.342, 2.128], [11.214, 10.823, 8.202], [4.228, 4.68, 5.197], [11.539, 2.832, 6.516], [1.381, 12.298, 7.846], [8.988, 4.839, 3.769], [11.06, 1.994, 2.646], [3.066, 5.878, 0.001], [0.371, 12.19, 11.28], [10.979, 7.119, 9.829], [7.942, 8.775, 8.668], [2.23, 0.679, 13.755], [8.363, 1.119, 5.505], [2.319, 12.241, 4.159], [13.877, 6.474, 11.787]], "Si": [[3.644, 1.323, 12.08], [12.717, 8.222, 10.775], [7.062, 1.411, 11.897], [10.992, 4.307, 2.776]]}}, "structure_relaxed_by_dft": {"cubic_cell_side_angstrom": 13.919, "positions_angstrom": {"Ge": [[1.627, 7.529, 13.561], [12.883, 9.865, 0.496], [1.429, 13.644, 9.817], [9.736, 12.157, 6.515], [10.392, 8.748, 8.044], [9.666, 13.852, 12.145], [8.757, 6.407, 5.751], [7.573, 6.332, 9.181], [5.471, 5.965, 2.661], [5.399, 4.147, 10.735], [2.802, 13.419, 6.293], [13.359, 3.508, 5.46], [9.282, 10.565, 0.024], [12.4, 4.768, 13.099], [1.624, 12.405, 13.268], [10.39, 1.258, 4.8], [12.526, 1.763, 11.205], [6.872, 9.585, 6.804]], "Se": [[0.266, 8.099, 1.435], [5.269, 5.834, 9.01], [8.926, 5.071, 7.732], [10.963, 9.844, 1.797], [8.204, 10.818, 5.308], [5.535, 1.342, 13.169], [0.023, 11.947, 1.037], [11.129, 0.156, 10.259], [0.175, 3.33, 13.891], [5.462, 2.713, 3.658], [10.632, 5.349, 0.736], [3.917, 11.462, 3.395], [11.636, 3.982, 10.985], [5.094, 12.921, 6.827], [8.77, 0.154, 7.555], [0.026, 4.783, 7.387], [12.636, 1.499, 13.576], [8.423, 5.76, 11.329], [0.529, 9.328, 9.319], [8.902, 2.104, 12.735], [3.176, 3.47, 11.184], [10.573, 7.95, 5.83], [7.617, 10.711, 1.921], [2.794, 1.918, 6.259], [3.743, 13.746, 10.281], [4.816, 13.049, 1.831], [6.547, 7.45, 5.765], [0.524, 1.942, 9.831], [3.528, 10.932, 13.457], [4.921, 10.719, 7.688], [1.298, 2.314, 4.492], [6.46, 5.296, 12.541], [2.415, 7.527, 6.696], [0.229, 6.891, 6.378], [6.642, 2.422, 9.682], [2.63, 9.202, 12.164], [7.079, 12.945, 2.347], [12.813, 5.022, 3.673], [10.457, 12.773, 0.1], [2.44, 7.981, 9.045], [6.374, 3.698, 1.761], [12.002, 9.635, 12.15], [7.697, 13.043, 11.07], [11.113, 12.901, 4.711], [3.018, 5.546, 2.539], [11.05, 11.01, 8.213], [5.19, 4.709, 4.886], [11.498, 2.485, 6.498], [1.178, 12.485, 7.761], [8.781, 5.121, 3.672], [10.627, 2.044, 2.569], [2.816, 5.548, 0.201], [0.272, 12.271, 11.336], [11.357, 7.151, 9.559], [8.063, 8.814, 8.904], [2.215, 0.77, 13.701], [8.12, 1.178, 5.533], [2.023, 12.454, 4.253], [0.183, 6.406, 11.82]], "Si": [[3.627, 1.325, 11.982], [13.041, 8.196, 10.75], [7.147, 1.28, 11.587], [10.822, 4.324, 2.826]]}}, "run_times": ["a learned potential's quench at 0.5 K/ps in LAMMPS, 4 melts to a run, 4 runs (400 atoms): 5,978 to 6,687 s each on 4 vCPUs (AMD EPYC).", "a learned potential's quench of 6 small cells in LAMMPS (81 atoms): 234 s on 4 vCPUs (AMD EPYC).", "r²SCAN-D3 relaxation, 6 runs (79 to 81 atoms): 145 to 508 s each on 16 vCPUs (AMD EPYC, Intel Xeon).", "r²SCAN-D3 single point, 6 runs (79 to 81 atoms): 10 to 35 s each on 16 vCPUs (AMD EPYC, Intel Xeon).", "HSE06 single point, 6 runs (79 to 81 atoms): 31 to 71 s each on 16 vCPUs (AMD EPYC, Intel Xeon)."]}